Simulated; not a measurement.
{"material": "P6₃/mmc Co(0001) on P6₃/mmc BN(0001)", "family": "metals on semiconductors and insulators", "design": {"substrate": "BN", "film": "Co", "fit": 1}, "method": "One abrupt interface between two stoichiometric slabs in vacuum, at 0 K, with the film strained to the substrate. Indices are on the axes of each space group's standard setting. Each crystal was relaxed beforehand in r²SCAN+rVV10 in VASP. The learned potential PET-MAD ranked its faces and endings, and with D3 chose the arrangement, and but for magnetic metals and some other magnets set the film's thinning and inner displacements and each slab's far face, which DFT holds as they are. r²SCAN+rVV10 in our DFT code (PAW, 480 eV, dipole correction) relaxed up to 6 Å on each side of the interface, and the same atoms of each slab alone, for up to three pairs of endings. The values are those of the pair with the highest work of separation less the cost of its two cuts, which is the potential's less what the bare slabs gain in DFT. Band edges are those of the unstrained bulk crystals in HSE06, plus any spin–orbit shift from r²SCAN in VASP, lined up by the atoms' potentials in each slab's middle, and followed to the interface along any field there.", "check_against_measurements": {"summary": "The barriers were compared with published measurements on 249 pairs, whatever face was measured and with a pair's two barriers related by its measured gap, and were 0.45 eV off for electrons and 0.53 for holes (root mean square), with the largest misses on wide gaps. Their differences between two substrates under one metal beat predicting none, though for electrons only narrowly without the gaps of over 5 eV, but those between two metals on one substrate didn't: they were 0.44 eV off against 0.38, though 70% of those measured at 0.2 eV or more had the right sign. The works were compared with those of 62 pairs, mostly from liquid drops on ceramics or glass and then raised by 28% (the median by which the solid metals' calculated surface energies exceed their liquids' measured surface tensions), and were 0.76 J/m² too high on average, most of all on nitrides, SiC and diamond, and their differences were worse than predicting none (1.04 against 0.54 J/m²). The dipole is unchecked. Where two metals' barriers were calculated to differ by 0.65 eV or more, the measured difference was typically a third of that, so a ranking of metals is the calculation's, and may not hold in real contacts. The 25 electron barriers that were calculated at 0.6 eV or less, with 1.5 eV or more for holes, were 0.5 eV too low on average. About a fifth of the library was added after this comparison: most of its magnets, ordered alloys and semimetals, every crystal of over 24 atoms, and those with Pr, Nd or a noble gas. Eleven electron barriers with those metals, seven of them Cr's, were then 0.77 eV off, or 0.43 without Cr on BN, which was 2.2 eV too low. Three more were stopped unfinished.", "properties": {"electron barrier": {"bar": "missed, with an error in a change of substrate of 0.63 eV, against a bar of 0.40 and 1.31 for predicting no change", "least_change_taken_as_resolved": "0.65 eV"}, "hole barrier": {"bar": "missed, with an error in a change of substrate of 0.80 eV, against a bar of 0.40 and 1.71 for predicting no change", "least_change_taken_as_resolved": "0.8 eV"}}, "failed": {"a barrier's change between two metals on one substrate": "an error of 0.44 eV, against a bar of 0.40 and 0.38 for predicting no change", "work of separation": "an error in a change of 1.04 J/m², against a bar of 0.45 and 0.54 for predicting no change"}}, "known_limit": "Against measurements of liquid metals on crystals with a gap, this method's works of separation did worse than predicting no change. They are those of ideal, clean faces, and can be many times the measured ones, above all on diamond, SiC and nitrides.", "warnings": ["Nothing tests how far the two crystals would react in time, or whether this interface could be grown. Other faces, endings or oxygen contents can give very different values."], "substrate": {"formula": "BN", "space_group": "P6_3/mmc", "lattice_lengths_A": [2.502, 2.502, 6.471], "face": "(0001)", "cells_in_the_ending": 1, "outer_planes_before_relaxing": "BN, BN at 3.2 Å", "on_the_relaxed_bare_face": "each element's outermost atom lies at a depth of 0.0 Å for B and 0.0 Å for N", "hse06_gap_eV": 5.52, "r2scan_rvv10_gap_without_spin_orbit_coupling_eV": 4.72, "spin_orbit_coupling_included": false, "bare_ionisation_energy_eV": 6.58, "bare_electron_affinity_eV": 1.06}, "film": {"formula": "Co", "space_group": "P6_3/mmc", "lattice_lengths_A": [2.466, 2.466, 4.003], "face": "(0001)", "cells_in_the_ending": 1, "outer_planes_before_relaxing": "Co, Co at 2.0 Å", "note": "The lattice lengths are the unstrained crystal's, and the bare levels the strained film's.", "bare_work_function_eV": 5.0}, "fit": "1 cell of Co(0001) on 1 of BN(0001), with [1-210] along [11-20], in 5.4 Å² and 18 atoms; the film is strained by +1.5% and +1.5% in the plane and −1.6% along its normal", "values": {"electron_barrier_eV": 2.41, "hole_barrier_eV": 3.11, "work_of_separation_J_per_m2": 1.13, "shortest_distance_across_A": 2.15, "interface_dipole_eV": 1.53}, "standard_errors": {}, "definitions": {"electron_barrier_eV": "The substrate's conduction edge less the Fermi level.", "hole_barrier_eV": "The Fermi level less the substrate's valence edge.", "work_of_separation_J_per_m2": "The energy to part the interface into two relaxed slabs, with the film still strained.", "shortest_distance_across_A": "The shortest distance between an atom of the substrate and one of the film.", "interface_dipole_eV": "How far joining raises the film's levels against the substrate's, from where a common vacuum level puts them."}, "search": ["the learned potential PET-MAD, with D3's dispersion, relaxed 32 placings, and has a work of separation of 1.41 J/m² for this one", "BN ends, before relaxing and in one cell of its face, in BN, BN at 3.2 Å", "Co ends, before relaxing and in one cell of its face, in Co, Co at 2.0 Å", "the potential has no spin, and was given Ni in place of Co", "in the search, ferromagnetic Co kept its bulk's structure throughout"], "other_endings": [], "bonding": "shortest distance across 2.15 Å (Co–N, the film's atom first); contacts within 1.17 times their covalent radii and 0.7 Å of both atoms' shortest: Co–N 18.4 per nm² at 2.15 Å", "structure": {"cell_A": [[2.502, 0.0, 0.0], [-1.251, 2.167, 0.0], [0.0, 0.0, 43.2]], "symbols": "B N B N B N B N B N B N Co Co Co Co Co Co", "substrate_atoms": 12, "positions_from_the_learned_potential_A": [[0.02, 1.44, 7.43], [1.27, 0.72, 7.42], [1.24, 0.71, 10.75], [-0.01, 1.44, 10.75], [0.0, 1.44, 14.12], [1.25, 0.72, 14.12], [1.25, 0.72, 17.35], [0.0, 1.44, 17.35], [0.0, 1.44, 20.69], [1.25, 0.71, 20.69], [1.24, 0.7, 24.04], [-0.01, 1.42, 23.9], [1.24, 0.7, 35.78], [-0.01, 1.42, 33.81], [1.24, 0.7, 31.84], [-0.01, 1.42, 29.87], [1.24, 0.7, 27.9], [-0.01, 1.42, 25.93]], "relaxed_positions_A": [[0.02, 1.44, 7.43], [1.27, 0.72, 7.42], [1.24, 0.71, 10.75], [-0.01, 1.44, 10.75], [0.0, 1.44, 14.12], [1.25, 0.72, 14.12], [1.25, 0.72, 17.35], [0.0, 1.44, 17.35], [0.0, 1.43, 20.67], [1.25, 0.71, 20.67], [1.24, 0.7, 23.94], [-0.01, 1.42, 23.84], [1.24, 0.7, 35.82], [-0.01, 1.42, 33.85], [1.24, 0.7, 31.88], [-0.02, 1.43, 29.93], [1.25, 0.7, 27.9], [-0.01, 1.42, 25.99]], "largest_force_eV_per_A": 0.033}, "run_times": ["structure search with the learned potential PET-MAD and D3 (18 atoms): 87 s on 16 vCPUs (AMD EPYC).", "r²SCAN+rVV10 potentials and edges of a bulk crystal in our DFT code (4 atoms): 3 s on 16 vCPUs (AMD EPYC).", "HSE06 band edges of a bulk crystal in our DFT code (4 atoms): 4 s on 16 vCPUs (AMD EPYC).", "r²SCAN+rVV10 relaxation of a slab in our DFT code, 3 runs (6 to 18 atoms): 14 to 66 s each on 16 vCPUs (AMD EPYC, Intel Xeon).", "r²SCAN+rVV10 single point of a slab in our DFT code, 3 runs (6 to 18 atoms): 7 to 42 s each on 16 vCPUs (AMD EPYC)."]}